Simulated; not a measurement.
{"material": "P4/mmm TiAlN₂(001) [rock salt (100)] on P2₁2₁2₁ Tl₂S₅(001)", "family": "metals on semiconductors and insulators", "design": {"substrate": "Tl2S5", "film": "TiAlN2", "fit": 1}, "method": "Our DFT code. r²SCAN+rVV10 with PAW at 480 eV and a dipole correction, on two stoichiometric slabs that meet at one interface, in vacuum. A metal's slab is about 12 Å thick, and another's about 18 to 22 Å, or less in the densest crystals. The learned potential PET-MAD, with D3, thins the strained film, relaxes each slab's far face, and searches the placings of a few stored endings. It moves a magnetic metal, and some other magnets, only as a whole, and those thin as a usual metal does. For up to three pairs of endings, DFT then relaxes up to 6 Å on each side of the interface, with the rest of the film rigid, and the same atoms of each slab alone. The values are those of the pair with the highest work of separation less the cost of its two cuts, which is the potential's less what the bare slabs gain in DFT. Band edges are the unstrained bulk crystals' in HSE06, plus spin–orbit shifts from r²SCAN in VASP where an element is as heavy as Cu (in a magnet, only with Se, Br, Te or I). They are lined up by the atoms' potentials in each slab's middle, and followed to the interface along any field there. Where a metal's carriers enter r²SCAN's own bands, they are read just behind the relaxed atoms. The crystals were relaxed once beforehand in VASP's r²SCAN+rVV10, and PET-MAD ranked their faces.", "check_against_measurements": {"summary": "The barriers were compared with published measurements on 249 pairs, whatever face was measured and with a pair's two barriers related by its measured gap, and were 0.45 eV off for electrons and 0.53 for holes (root mean square), with the largest misses on wide gaps. Their differences between two substrates under one metal beat predicting none, though for electrons only narrowly without the gaps of over 5 eV, but those between two metals on one substrate didn't: they were 0.44 eV off against 0.38, though 70% of those measured at 0.2 eV or more had the right sign. The works were compared with those of 62 pairs, mostly from liquid drops on ceramics or glass and then raised by 28% (the median by which the solid metals' calculated surface energies exceed their liquids' measured surface tensions), and were 0.76 J/m² too high on average, most of all on nitrides, SiC and diamond, and their differences were worse than predicting none (1.04 against 0.54 J/m²). The dipole is unchecked. Where two metals' barriers were calculated to differ by 0.65 eV or more, the measured difference was typically a third of that, so a ranking of metals is the calculation's, and may not hold in real contacts. The 25 electron barriers that were calculated at 0.6 eV or less, with 1.5 eV or more for holes, were 0.5 eV too low on average. About a fifth of the library was added after this comparison: most of its magnets, ordered alloys and semimetals, every crystal of over 24 atoms, and those with Pr, Nd or a noble gas. Eleven electron barriers with those metals, seven of them Cr's, were then 0.77 eV off, or 0.43 without Cr on BN, which was 2.2 eV too low. Three more were stopped unfinished.", "properties": {"electron barrier": {"bar": "missed, with an error in a change of substrate of 0.63 eV, against a bar of 0.40 and 1.31 for predicting no change", "least_change_taken_as_resolved": "0.65 eV"}, "hole barrier": {"bar": "missed, with an error in a change of substrate of 0.80 eV, against a bar of 0.40 and 1.71 for predicting no change", "least_change_taken_as_resolved": "0.8 eV"}}, "failed": {"a barrier's change between two metals on one substrate": "an error of 0.44 eV, against a bar of 0.40 and 0.38 for predicting no change", "work of separation": "an error in a change of 1.04 J/m², against a bar of 0.45 and 0.54 for predicting no change"}}, "known_limit": "Against measurements of liquid metals on crystals with a gap, this method's works of separation did worse than predicting no change. They are those of ideal, clean faces, and can be many times the measured ones, above all on diamond, SiC and nitrides.", "no_result": "The band edges of bulk Tl₂S₅ couldn't be calculated, so no DFT was run on the interface. The electrons did not reach self-consistency.", "run_times": ["r²SCAN+rVV10 potentials and edges of a bulk crystal in our DFT code (28 atoms): 10 s on 16 vCPUs (AMD EPYC).", "HSE06 band edges of a bulk crystal in our DFT code (28 atoms): 12 s on 60 vCPUs (AMD EPYC).", "a step, with no result: 1,318 s on 16 vCPUs (AMD EPYC).", "structure search with the learned potential PET-MAD and D3 (102 atoms): 173 s on 16 vCPUs (AMD EPYC)."]}